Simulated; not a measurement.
{"material": "F-43m GaSb(110) on P6₃/m Si₃N₄(11-20)", "family": "junctions of semiconductors and insulators", "design": {"substrate": "Si3N4", "film": "GaSb", "fit": 1}, "method": "One abrupt interface between two stoichiometric slabs in vacuum, at 0 K, with the film strained to the substrate. Indices are on the axes of each space group's standard setting. Each crystal was relaxed beforehand in r²SCAN+rVV10 in VASP. The learned potential PET-MAD ranked its faces and endings, and with D3 chose the arrangement, and but for magnetic metals and some other magnets set the film's thinning and inner displacements and each slab's far face, which DFT holds as they are. r²SCAN+rVV10 in our DFT code (PAW, 480 eV, dipole correction) relaxed up to 6 Å on each side of the interface, and the same atoms of each slab alone, for up to three pairs of endings. The values are those of the pair with the highest work of separation less the cost of its two cuts, which is the potential's less what the bare slabs gain in DFT. Band edges are those of the unstrained bulk crystals in HSE06, plus any spin–orbit shift from r²SCAN in VASP, lined up by the atoms' potentials in each slab's middle, and followed to the interface along any field there.", "check_against_measurements": {"summary": "The valence offsets were compared with published measurements on 103 pairs, whatever face was measured, and the conduction offsets on 40, many of them derived from measured gaps. They were 0.91 and 0.93 eV off (root mean square). Half of the valence offsets were within 0.38 eV, but 19 missed by over 1 eV, and the worst by 3.9 eV. Sorted afterwards, those with a face that is said to be made neutral by a partly filled plane, or with a warning of a field, did no better than predicting no change, and those with a gap of over 6 eV were about 1.2 eV off. The work and the dipole are unchecked. About a fifth of the library was added after this comparison: most of its magnets, ordered alloys and semimetals, every crystal of over 24 atoms, and those with Pr, Nd or a noble gas.", "properties": {"valence offset": {"bar": "missed, with a mean error in a change of 0.92 eV, against a bar of 0.35 and 1.76 for predicting no change", "least_change_taken_as_resolved": "0.95 eV"}, "conduction offset": {"bar": "missed, with a mean error in a change of 0.70 eV, against a bar of 0.35 and 1.42 for predicting no change", "least_change_taken_as_resolved": "0.95 eV"}}}, "known_limit": "Our DFT code often warns that a k-mesh, which is shifted off Γ, lacks the crystal's symmetry. For 107 bulk crystals with that warning, the HSE06 gaps were within 0.1 eV of VASP's. Its effect on the slabs is untested.", "warnings": ["Nothing tests how far the two crystals would react in time, or whether this interface could be grown. Other faces, endings or oxygen contents can give very different values."], "caution": "Some of these results are doubtful; see the notes after them.", "substrate": {"formula": "Si3N4", "space_group": "P6_3/m", "lattice_lengths_A": [7.597, 7.597, 2.903], "face": "(11-20)", "cells_in_the_ending": 1, "outer_planes_before_relaxing": "N, Si₂N at 1.0 Å, N at 1.4 Å, SiN₂ at 2.4 Å (the cut goes through a plane of Si₂N₂, and leaves it partly filled, with N)", "on_the_relaxed_bare_face": "each element's outermost atom lies at a depth of 0.0 Å for N and 0.6 Å for Si", "hse06_gap_eV": 5.79, "r2scan_rvv10_gap_without_spin_orbit_coupling_eV": 4.97, "spin_orbit_coupling_included": false, "bare_ionisation_energy_eV": 10.05, "bare_electron_affinity_eV": 4.26}, "film": {"formula": "GaSb", "space_group": "F-43m", "lattice_lengths_A": [6.11, 6.11, 6.11], "face": "(110)", "cells_in_the_ending": 1, "outer_planes_before_relaxing": "GaSb, GaSb at 2.2 Å", "on_the_relaxed_bare_face": "each element's outermost atom lies at a depth of 0.0 Å for Sb and 0.8 Å for Ga", "note": "The lattice lengths are the unstrained crystal's, and the bare levels the strained film's.", "hse06_gap_eV": 0.61, "r2scan_rvv10_gap_without_spin_orbit_coupling_eV": 0.49, "spin_orbit_coupling_included": true, "bare_ionisation_energy_eV": 4.54, "bare_electron_affinity_eV": 3.92}, "fit": "3 cells of GaSb(110) on 2 of Si₃N₄(11-20), with [001] along [0001], in 76.4 Å² and 206 atoms; the film is strained by +1.5% and −5.0% in the plane and +1.8% along its normal", "values": {"valence_offset_eV": 3.1, "conduction_offset_eV": -2.07, "work_of_separation_J_per_m2": 1.46, "shortest_distance_across_A": 1.97, "interface_dipole_eV": -2.41, "alignment": "straddling (type I), with the lower conduction edge in GaSb and the higher valence edge in GaSb"}, "standard_errors": {}, "definitions": {"valence_offset_eV": "The film's valence edge less the substrate's.", "conduction_offset_eV": "The film's conduction edge less the substrate's.", "work_of_separation_J_per_m2": "The energy to part the interface into two relaxed slabs, with the film still strained.", "shortest_distance_across_A": "The shortest distance between an atom of the substrate and one of the film.", "interface_dipole_eV": "How far joining raises the film's levels against the substrate's, from where a common vacuum level puts them."}, "search": ["the learned potential PET-MAD, with D3's dispersion, relaxed 32 placings of 2 pairs of endings, and has a work of separation of 1.46 J/m² for this one", "Si₃N₄ ends, before relaxing and in one cell of its face, in N, Si₂N at 1.0 Å, N at 1.4 Å, SiN₂ at 2.4 Å (the cut goes through a plane of Si₂N₂, and leaves it partly filled, with N)", "GaSb ends, before relaxing and in one cell of its face, in GaSb, GaSb at 2.2 Å"], "other_endings": ["in the same DFT with Si₃N₄ ending in Si₂N, N at 1.1 Å, N at 1.4 Å, SiN₂ at 2.3 Å (the cut goes through a plane of Si₂N₂, and leaves it partly filled, with Si₂N), which ranks 1.15 J/m² behind: valence offset +0.01 eV, conduction offset −5.16 eV, dipole −1.86 eV and work of separation 0.80 J/m², with a bare ionisation energy of 6.41 eV for Si₃N₄ and Ga–Si nearest across (its joined cell's furthest atom, of Ga, moved 2.19 Å; less sure, for charge in r²SCAN's own bands, states deep in a bare slab's gap and a rearranged joined cell)"], "bonding": "shortest distance across 1.97 Å (Ga–N, the film's atom first); contacts within 1.17 times their covalent radii and 0.7 Å of both atoms' shortest: Ga–N 3.9 per nm² at 1.97–2.03 Å, Sb–N 1.3 per nm² at 2.17 Å, Ga–Si 2.6 per nm² at 2.45–2.53 Å, Sb–Si 2.6 per nm² at 2.66–2.70 Å", "structure": {"cell_A": [[5.805, 0.0, 0.0], [0.0, 13.159, 0.0], [0.0, 0.0, 57.6]], "symbols": "N Si N Si N Si N N Si N N Si N Si Si N Si N N Si N N Si N N Si N Si Si N Si N N Si N N Si N N Si N Si Si N Si N N Si N N Si N N Si N Si Si N Si N N Si N N Si N Si N Si N N Si N Si N Si N N Si N N Si N Si Si N Si N N Si N N Si N N Si N Si Si N Si N N Si N N Si N N Si N Si Si N Si N N Si N N Si N N Si N Si Si N Si N N Si N N Si N Si N Si N Ga Sb Ga Sb Ga Sb Ga Sb Ga Sb Ga Sb Ga Sb Ga Sb Ga Sb Ga Sb Ga Sb Ga Sb Ga Sb Ga Sb Ga Sb Ga Sb Ga Sb Ga Sb Ga Sb Ga Sb Ga Sb Ga Sb Ga Sb Ga Sb Ga Sb Ga Sb Ga Sb Ga Sb Ga Sb Ga Sb Ga Sb Ga Sb Ga Sb", "substrate_atoms": 140, "positions_from_the_learned_potential_A": [[2.18, 8.69, 7.05], [0.72, 8.3, 7.63], [0.72, 6.36, 7.92], [2.18, 5.62, 8.33], [0.72, 2.19, 8.36], [2.18, 2.52, 9.03], [2.17, 4.36, 9.39], [0.72, 8.64, 9.47], [0.73, 10.05, 10.33], [2.18, 10.93, 10.53], [2.18, 2.01, 10.78], [0.73, 7.56, 10.77], [2.18, 6.65, 10.9], [2.18, 4.88, 11.0], [0.72, 1.58, 11.58], [0.72, 12.98, 11.81], [2.18, 12.09, 11.87], [0.73, 4.54, 11.84], [0.73, 8.87, 12.06], [2.18, 9.28, 13.02], [2.18, 10.97, 13.21], [0.73, 2.19, 13.21], [0.73, 3.91, 13.43], [2.18, 4.41, 14.24], [2.18, 8.55, 14.58], [0.73, 1.15, 14.59], [2.18, 0.2, 14.62], [2.18, 11.64, 14.81], [0.73, 8.1, 15.42], [0.73, 6.38, 15.61], [2.18, 5.43, 15.63], [0.73, 11.19, 15.64], [0.73, 2.17, 15.99], [2.18, 2.67, 16.8], [2.18, 4.39, 17.01], [0.73, 8.77, 17.01], [0.73, 10.49, 17.23], [2.18, 10.99, 18.03], [2.18, 1.97, 18.38], [0.73, 7.73, 18.39], [2.18, 6.78, 18.42], [2.18, 5.06, 18.6], [0.73, 1.52, 19.22], [0.73, 12.96, 19.4], [2.18, 12.01, 19.43], [0.73, 4.61, 19.44], [0.73, 8.75, 19.79], [2.18, 9.25, 20.6], [2.17, 10.96, 20.79], [0.72, 2.18, 20.81], [0.69, 3.88, 21.0], [2.17, 4.24, 22.0], [2.18, 8.63, 22.21], [0.71, 1.1, 22.16], [2.18, 0.19, 22.19], [2.18, 11.61, 22.38], [0.72, 8.27, 23.09], [0.7, 6.5, 23.12], [2.15, 5.62, 23.24], [0.74, 11.23, 23.24], [0.72, 2.19, 23.52], [2.16, 3.1, 23.61], [2.13, 4.49, 24.54], [0.76, 8.96, 24.69], [0.76, 10.74, 24.94], [2.31, 11.22, 25.61], [0.74, 7.83, 26.0], [2.14, 6.8, 25.93], [2.14, 5.07, 26.19], [0.66, 4.63, 26.93], [5.08, 8.69, 7.05], [3.63, 8.3, 7.63], [3.63, 6.36, 7.92], [5.08, 5.62, 8.33], [3.63, 2.19, 8.36], [5.08, 2.52, 9.03], [5.08, 4.36, 9.39], [3.63, 8.64, 9.47], [3.63, 10.05, 10.33], [5.08, 10.93, 10.53], [5.08, 2.01, 10.78], [3.63, 7.56, 10.77], [5.08, 6.65, 10.9], [5.08, 4.88, 11.0], [3.63, 1.58, 11.58], [3.63, 12.98, 11.81], [5.08, 12.09, 11.87], [3.63, 4.54, 11.84], [3.63, 8.87, 12.06], [5.08, 9.28, 13.02], [5.08, 10.97, 13.21], [3.63, 2.19, 13.21], [3.63, 3.91, 13.43], [5.08, 4.41, 14.24], [5.08, 8.55, 14.58], [3.63, 1.15, 14.59], [5.08, 0.2, 14.62], [5.08, 11.64, 14.81], [3.63, 8.1, 15.42], [3.63, 6.38, 15.61], [5.08, 5.43, 15.63], [3.63, 11.19, 15.64], [3.63, 2.17, 15.99], [5.08, 2.67, 16.8], [5.08, 4.39, 17.01], [3.63, 8.77, 17.01], [3.63, 10.49, 17.23], [5.08, 10.99, 18.03], [5.08, 1.97, 18.38], [3.63, 7.73, 18.39], [5.08, 6.78, 18.42], [5.08, 5.06, 18.6], [3.63, 1.52, 19.22], [3.63, 12.96, 19.4], [5.08, 12.01, 19.43], [3.63, 4.61, 19.44], [3.63, 8.75, 19.79], [5.08, 9.25, 20.6], [5.1, 10.96, 20.79], [3.63, 2.19, 20.81], [3.66, 3.89, 21.01], [5.08, 4.44, 21.79], [5.08, 8.65, 22.22], [3.63, 1.11, 22.16], [5.07, 0.18, 22.22], [5.09, 11.6, 22.39], [3.63, 8.19, 23.05], [3.63, 6.45, 23.09], [5.08, 5.5, 23.17], [3.63, 11.13, 23.16], [3.61, 2.2, 23.52], [5.06, 2.66, 24.39], [5.07, 4.39, 24.49], [3.62, 8.79, 24.67], [3.64, 10.49, 24.77], [5.01, 11.16, 25.57], [3.63, 7.69, 26.03], [5.12, 6.8, 25.8], [5.05, 5.09, 26.05], [3.62, 4.62, 26.89], [5.07, 2.88, 49.78], [0.51, 0.68, 50.55], [1.68, 0.69, 48.15], [3.16, 2.89, 48.01], [4.63, 11.65, 45.83], [0.29, 0.69, 45.88], [1.71, 0.68, 43.66], [3.17, 11.65, 43.66], [4.62, 11.65, 41.46], [0.26, 0.68, 41.46], [1.71, 0.68, 39.26], [3.17, 11.65, 39.26], [4.62, 11.65, 37.06], [0.26, 0.68, 37.06], [1.71, 0.68, 34.86], [3.17, 11.65, 34.86], [4.47, 11.61, 32.51], [0.17, 0.63, 32.71], [1.94, 0.4, 30.84], [3.41, 11.61, 30.02], [3.72, 12.42, 26.38], [5.3, 1.4, 26.75], [5.07, 7.26, 49.78], [0.51, 5.07, 50.55], [1.68, 5.08, 48.15], [3.16, 7.27, 48.01], [4.63, 2.88, 45.83], [0.29, 5.07, 45.88], [1.71, 5.07, 43.66], [3.17, 2.87, 43.66], [4.62, 2.87, 41.46], [0.26, 5.07, 41.46], [1.71, 5.07, 39.26], [3.17, 2.87, 39.26], [4.62, 2.87, 37.06], [0.26, 5.07, 37.06], [1.71, 5.07, 34.86], [3.17, 2.87, 34.86], [4.59, 2.88, 32.61], [0.23, 5.08, 32.73], [1.82, 5.11, 30.66], [2.99, 2.78, 30.47], [4.18, 3.28, 28.2], [5.8, 5.32, 28.86], [5.07, 11.65, 49.78], [0.51, 9.46, 50.55], [1.68, 9.47, 48.15], [3.16, 11.66, 48.01], [4.63, 7.26, 45.83], [0.29, 9.46, 45.88], [1.71, 9.45, 43.66], [3.17, 7.26, 43.66], [4.62, 7.26, 41.46], [0.26, 9.45, 41.46], [1.71, 9.45, 39.26], [3.17, 7.26, 39.26], [4.62, 7.26, 37.06], [0.26, 9.45, 37.06], [1.71, 9.45, 34.86], [3.17, 7.26, 34.86], [4.73, 7.35, 32.75], [0.33, 9.55, 32.61], [1.78, 9.48, 30.34], [3.2, 7.31, 30.66], [4.36, 7.82, 28.36], [0.45, 9.53, 28.08]], "relaxed_positions_A": [[2.18, 8.69, 7.05], [0.72, 8.3, 7.63], [0.72, 6.36, 7.92], [2.18, 5.62, 8.33], [0.72, 2.19, 8.36], [2.18, 2.52, 9.03], [2.17, 4.36, 9.39], [0.72, 8.64, 9.47], [0.73, 10.05, 10.33], [2.18, 10.93, 10.53], [2.18, 2.01, 10.78], [0.73, 7.56, 10.77], [2.18, 6.65, 10.9], [2.18, 4.88, 11.0], [0.72, 1.58, 11.58], [0.72, 12.98, 11.81], [2.18, 12.09, 11.87], [0.73, 4.54, 11.84], [0.73, 8.87, 12.06], [2.18, 9.28, 13.02], [2.18, 10.97, 13.21], [0.73, 2.19, 13.21], [0.73, 3.91, 13.43], [2.18, 4.41, 14.24], [2.18, 8.55, 14.58], [0.73, 1.15, 14.59], [2.18, 0.2, 14.62], [2.18, 11.64, 14.81], [0.73, 8.1, 15.42], [0.73, 6.38, 15.61], [2.18, 5.43, 15.63], [0.73, 11.19, 15.64], [0.73, 2.17, 15.99], [2.18, 2.67, 16.8], [2.18, 4.39, 17.01], [0.73, 8.77, 17.01], [0.73, 10.49, 17.23], [2.18, 10.99, 18.03], [2.18, 1.97, 18.38], [0.73, 7.73, 18.39], [2.18, 6.78, 18.42], [2.18, 5.06, 18.6], [0.73, 1.52, 19.22], [0.73, 12.96, 19.4], [2.18, 12.01, 19.43], [0.73, 4.61, 19.44], [0.73, 8.75, 19.79], [2.18, 9.25, 20.6], [2.17, 10.96, 20.78], [0.72, 2.18, 20.8], [0.7, 3.88, 21.02], [2.17, 4.25, 22.0], [2.18, 8.62, 22.21], [0.71, 1.1, 22.16], [2.18, 0.19, 22.16], [2.18, 11.61, 22.38], [0.72, 8.27, 23.09], [0.71, 6.49, 23.12], [2.16, 5.62, 23.27], [0.74, 11.23, 23.24], [0.72, 2.2, 23.51], [2.16, 3.09, 23.63], [2.13, 4.48, 24.55], [0.75, 8.95, 24.68], [0.76, 10.73, 24.96], [2.31, 11.24, 25.6], [0.74, 7.82, 26.01], [2.15, 6.79, 25.9], [2.14, 5.08, 26.21], [0.66, 4.64, 26.94], [5.08, 8.69, 7.05], [3.63, 8.3, 7.63], [3.63, 6.36, 7.92], [5.08, 5.62, 8.33], [3.63, 2.19, 8.36], [5.08, 2.52, 9.03], [5.08, 4.36, 9.39], [3.63, 8.64, 9.47], [3.63, 10.05, 10.33], [5.08, 10.93, 10.53], [5.08, 2.01, 10.78], [3.63, 7.56, 10.77], [5.08, 6.65, 10.9], [5.08, 4.88, 11.0], [3.63, 1.58, 11.58], [3.63, 12.98, 11.81], [5.08, 12.09, 11.87], [3.63, 4.54, 11.84], [3.63, 8.87, 12.06], [5.08, 9.28, 13.02], [5.08, 10.97, 13.21], [3.63, 2.19, 13.21], [3.63, 3.91, 13.43], [5.08, 4.41, 14.24], [5.08, 8.55, 14.58], [3.63, 1.15, 14.59], [5.08, 0.2, 14.62], [5.08, 11.64, 14.81], [3.63, 8.1, 15.42], [3.63, 6.38, 15.61], [5.08, 5.43, 15.63], [3.63, 11.19, 15.64], [3.63, 2.17, 15.99], [5.08, 2.67, 16.8], [5.08, 4.39, 17.01], [3.63, 8.77, 17.01], [3.63, 10.49, 17.23], [5.08, 10.99, 18.03], [5.08, 1.97, 18.38], [3.63, 7.73, 18.39], [5.08, 6.78, 18.42], [5.08, 5.06, 18.6], [3.63, 1.52, 19.22], [3.63, 12.96, 19.4], [5.08, 12.01, 19.43], [3.63, 4.61, 19.44], [3.63, 8.75, 19.79], [5.08, 9.25, 20.6], [5.1, 10.96, 20.79], [3.63, 2.19, 20.8], [3.66, 3.89, 21.02], [5.08, 4.45, 21.8], [5.08, 8.64, 22.21], [3.63, 1.11, 22.16], [5.07, 0.18, 22.21], [5.1, 11.6, 22.4], [3.63, 8.2, 23.06], [3.63, 6.45, 23.1], [5.08, 5.5, 23.2], [3.63, 11.14, 23.15], [3.61, 2.19, 23.52], [5.06, 2.65, 24.42], [5.07, 4.38, 24.5], [3.62, 8.8, 24.68], [3.64, 10.51, 24.78], [5.01, 11.19, 25.56], [3.64, 7.7, 26.06], [5.12, 6.8, 25.77], [5.05, 5.09, 26.07], [3.61, 4.62, 26.9], [5.04, 2.91, 49.79], [0.48, 0.72, 50.55], [1.65, 0.73, 48.16], [3.13, 2.92, 48.01], [4.6, 11.68, 45.84], [0.26, 0.72, 45.88], [1.68, 0.71, 43.66], [3.13, 11.68, 43.66], [4.59, 11.68, 41.46], [0.23, 0.71, 41.46], [1.68, 0.71, 39.26], [3.13, 11.68, 39.26], [4.59, 11.68, 37.06], [0.23, 0.71, 37.06], [1.68, 0.71, 34.86], [3.13, 11.68, 34.86], [4.43, 11.64, 32.54], [0.14, 0.65, 32.72], [1.89, 0.41, 30.83], [3.37, 11.61, 30.03], [3.74, 12.4, 26.45], [5.3, 1.41, 26.76], [5.04, 7.3, 49.79], [0.48, 5.1, 50.55], [1.65, 5.11, 48.16], [3.13, 7.31, 48.01], [4.6, 2.91, 45.84], [0.26, 5.11, 45.88], [1.68, 5.1, 43.66], [3.13, 2.91, 43.66], [4.59, 2.91, 41.46], [0.23, 5.1, 41.46], [1.68, 5.1, 39.26], [3.13, 2.91, 39.26], [4.59, 2.91, 37.06], [0.23, 5.1, 37.06], [1.68, 5.1, 34.86], [3.13, 2.91, 34.86], [4.56, 2.9, 32.61], [0.2, 5.11, 32.73], [1.81, 5.14, 30.68], [2.94, 2.79, 30.48], [4.19, 3.32, 28.26], [5.8, 5.34, 28.88], [5.04, 11.68, 49.79], [0.48, 9.49, 50.55], [1.65, 9.5, 48.16], [3.13, 11.69, 48.01], [4.6, 7.3, 45.84], [0.26, 9.49, 45.88], [1.68, 9.49, 43.66], [3.13, 7.29, 43.66], [4.59, 7.29, 41.46], [0.23, 9.49, 41.46], [1.68, 9.49, 39.26], [3.13, 7.29, 39.26], [4.59, 7.29, 37.06], [0.23, 9.49, 37.06], [1.68, 9.49, 34.86], [3.13, 7.29, 34.86], [4.7, 7.39, 32.75], [0.3, 9.59, 32.61], [1.74, 9.49, 30.36], [3.19, 7.34, 30.66], [4.38, 7.83, 28.39], [0.47, 9.54, 28.07]], "largest_force_eV_per_A": 0.059}, "notes_on_the_results": {"warnings": ["Alone, the slab of Si₃N₄ carries a field, by which its bare levels were moved 0.16 eV.", "Alone, the slab of Si₃N₄ has states deep in its gap, as a face that isn't fully reconstructed does. Its bare levels, the dipole and the work may therefore be far from a real surface's, and so may the line-up where the crystals hardly bond.", "The joined cell has rearranged, moving an atom of Ga in GaSb by 2.1 Å, and another search could end elsewhere.", "The crystals have begun to react or mix, and the values include that. These atoms have lost at least half of their shortest bonds to their own crystal, and are bonded to the other: 1 Ga of GaSb (from Sb to N)."]}, "run_times": ["structure search with the learned potential PET-MAD and D3 (206 atoms): 829 s on 16 vCPUs (AMD EPYC).", "r²SCAN+rVV10 potentials and edges of a bulk crystal in our DFT code, 2 runs (2 to 14 atoms): 4 to 7 s each on 16 vCPUs (AMD EPYC).", "HSE06 band edges of a bulk crystal in our DFT code, 2 runs (2 to 14 atoms): 8 to 12 s each on 16 vCPUs (AMD EPYC).", "r²SCAN+rVV10 relaxation of a slab in our DFT code, 5 runs (66 to 206 atoms): 122 to 998 s each on 16 vCPUs (AMD EPYC, Intel Xeon).", "r²SCAN+rVV10 single point of a slab in our DFT code, 5 runs (66 to 206 atoms): 50 to 219 s each on 16 vCPUs (AMD EPYC, Intel Xeon)."]}